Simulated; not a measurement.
{"material": "amorphous Si₁₅Se₅₂.₇Te₃₂.₃", "family": "chalcogenide glasses", "design": {"Ge": 0, "As": 0, "Sb": 0, "Si": 15, "Ga": 0, "chalcogens": {"Se": 62, "Te": 38}}, "nominal_atomic_percent": {"Si": 15, "Se": 52.7, "Te": 32.3}, "method": "One small cell of this glass, which a learned potential quenched from the melt. r²SCAN-D3 in the DFT code relaxed the atoms without spin, in a cell whose volume the potential had set, and HSE06 was run on the result. A gap lies between a cell's highest filled and lowest empty levels at Γ. The gap without tail states leaves about four orbitals per hundred atoms out of each band. The formation energy is from the elements' crystals, with no correction. The quench is many orders of magnitude faster than any real melt's, and the glass has no hydrogen or pores, so a deposited film may be denser or lighter. This composition may crystallise or unmix when it is really melted. In tests r²SCAN-D3 lowered the potential's resting cells by 20 to 75 meV/atom, so the potential's structures are approximate.", "check_against_measurements": "None of these values has been checked against measurements.", "atoms_in_the_cell": {"Se": 42, "Si": 12, "Te": 26}, "shows_crystalline_order": false, "formation_energy_ev_per_atom": -0.124, "r2scan_gap_ev": 0.4, "r2scan_gap_without_tail_states_ev": 1.328, "hse06_gap_ev": 0.558, "hse06_gap_without_tail_states_ev": 1.761, "relaxation": {"converged": true, "steps": 28, "energy_change_ev": -3.167, "largest_force_left_ev_per_angstrom": 0.038}, "structure_from_the_learned_potential": {"cubic_cell_side_angstrom": 13.928, "positions_angstrom": {"Se": [[8.556, 5.143, 13.551], [10.502, 4.285, 2.756], [12.04, 10.004, 2.071], [7.315, 8.602, 12.334], [11.98, 6.473, 0.484], [10.817, 3.989, 7.533], [2.972, 0.054, 0.213], [10.347, 2.187, 12.753], [11.855, 9.32, 6.212], [0.693, 3.336, 6.99], [13.455, 7.112, 8.786], [12.36, 0.94, 12.731], [9.945, 2.541, 10.416], [13.616, 3.058, 0.967], [7.536, 6.337, 5.494], [13.363, 11.339, 8.334], [2.226, 2.124, 3.688], [7.103, 4.018, 8.343], [7.665, 8.512, 6.389], [8.949, 7.756, 2.314], [5.134, 5.795, 12.599], [2.063, 9.237, 6.762], [13.779, 11.229, 12.158], [4.752, 0.984, 8.009], [4.12, 1.646, 11.532], [6.149, 2.639, 4.978], [8.548, 12.788, 0.501], [4.771, 6.924, 8.162], [1.575, 13.71, 9.835], [3.628, 7.916, 1.531], [0.321, 5.469, 3.434], [12.131, 0.78, 8.308], [3.373, 4.109, 1.261], [3.874, 2.704, 9.412], [8.335, 0.666, 7.243], [6.571, 7.438, 1.86], [4.486, 4.274, 5.647], [2.102, 4.881, 10.841], [12.397, 1.879, 4.726], [11.409, 5.727, 5.939], [2.516, 10.003, 9.902], [1.283, 13.627, 6.056]], "Si": [[11.627, 7.42, 7.447], [0.672, 1.779, 5.313], [12.473, 2.557, 6.919], [6.595, 2.117, 7.158], [3.425, 6.114, 0.153], [5.978, 5.427, 6.931], [0.838, 11.557, 10.113], [6.921, 6.756, 13.644], [1.368, 3.765, 2.344], [12.59, 4.847, 1.968], [9.903, 5.944, 1.29], [0.138, 13.496, 8.052]], "Te": [[1.363, 12.684, 1.727], [10.434, 9.728, 10.209], [6.269, 12.118, 1.521], [6.497, 2.165, 12.279], [13.843, 3.672, 10.853], [11.625, 12.583, 11.787], [6.611, 10.655, 8.967], [2.736, 6.769, 6.621], [11.683, 8.121, 3.904], [7.963, 0.858, 10.301], [1.431, 6.777, 12.717], [12.174, 5.845, 10.612], [1.341, 9.583, 4.306], [5.014, 0.634, 1.639], [3.194, 11.408, 3.388], [5.829, 9.739, 4.978], [9.535, 7.46, 8.917], [8.531, 0.473, 4.436], [1.174, 8.683, 1.048], [5.656, 12.224, 11.012], [9.782, 9.034, 12.799], [5.361, 11.779, 6.776], [3.684, 10.611, 12.101], [11.995, 12.22, 3.291], [9.548, 11.853, 4.531], [9.202, 1.048, 1.598]]}}, "structure_relaxed_by_dft": {"cubic_cell_side_angstrom": 13.928, "positions_angstrom": {"Se": [[8.861, 5.428, 13.337], [10.799, 4.071, 2.31], [12.262, 10.049, 2.31], [7.52, 9.004, 12.854], [12.183, 6.747, 0.615], [9.99, 3.402, 6.547], [3.357, 13.663, 0.698], [10.962, 2.647, 12.47], [11.556, 9.052, 6.051], [0.074, 3.348, 6.653], [13.133, 6.995, 8.704], [12.625, 1.193, 11.718], [9.492, 2.738, 10.617], [0.171, 3.288, 0.628], [7.063, 6.594, 5.422], [13.308, 11.316, 8.258], [2.324, 2.165, 3.68], [6.989, 4.411, 8.522], [7.656, 8.742, 6.155], [9.079, 7.524, 2.614], [5.339, 6.052, 12.487], [1.43, 8.763, 6.791], [13.49, 11.408, 12.189], [4.872, 1.258, 8.096], [3.965, 1.722, 11.669], [5.958, 3.295, 5.187], [8.71, 12.081, 0.365], [4.901, 7.46, 8.439], [1.272, 13.815, 9.766], [4.057, 8.225, 1.44], [0.457, 5.44, 3.358], [11.832, 0.567, 7.877], [3.742, 4.426, 1.413], [3.897, 2.828, 9.607], [8.447, 1.227, 7.174], [6.662, 6.857, 1.969], [4.111, 4.571, 6.128], [2.312, 5.228, 10.901], [12.387, 1.516, 4.208], [11.169, 5.537, 5.632], [2.212, 10.03, 10.11], [1.286, 13.715, 6.021]], "Si": [[11.352, 7.058, 7.252], [0.559, 1.769, 5.085], [11.978, 2.28, 6.365], [6.615, 2.519, 7.268], [3.677, 6.373, 0.124], [5.753, 5.79, 7.145], [0.605, 11.653, 10.155], [7.11, 6.869, 13.701], [1.68, 3.871, 2.252], [12.873, 4.85, 1.737], [10.093, 5.993, 1.246], [13.886, 13.504, 7.884]], "Te": [[1.535, 12.362, 1.879], [10.037, 9.627, 9.82], [6.382, 11.31, 1.283], [6.197, 2.017, 12.889], [0.413, 3.641, 10.39], [11.37, 12.796, 11.885], [6.571, 10.877, 9.16], [2.475, 6.762, 8.033], [11.793, 7.898, 3.755], [7.982, 0.776, 11.207], [1.528, 6.957, 12.888], [12.16, 5.304, 10.438], [2.009, 8.743, 4.315], [5.371, 13.611, 2.369], [3.389, 11.155, 3.765], [6.316, 10.725, 5.103], [9.313, 7.157, 8.781], [8.51, 0.394, 3.845], [1.562, 9.023, 1.164], [5.27, 12.372, 11.008], [10.057, 9.141, 12.488], [4.663, 11.39, 7.187], [3.634, 10.497, 12.199], [12.349, 11.985, 3.931], [9.644, 11.944, 4.628], [9.06, 0.521, 1.093]]}}, "run_times": ["a learned potential's quench at 0.5 K/ps in LAMMPS, 4 melts to a run, 4 runs (399 to 400 atoms): 4,478 to 5,227 s each on 4 vCPUs (AMD EPYC).", "a learned potential's quench of 6 small cells in LAMMPS (80 atoms): 214 s on 4 vCPUs (AMD EPYC).", "r²SCAN-D3 relaxation, 6 runs (80 to 81 atoms): 362 to 782 s each on 16 vCPUs (AMD EPYC, Intel Xeon).", "r²SCAN-D3 single point, 6 runs (80 to 81 atoms): 10 to 18 s each on 16 vCPUs (AMD EPYC, Intel Xeon).", "HSE06 single point, 6 runs (80 to 81 atoms): 26 to 43 s each on 16 vCPUs (AMD EPYC)."]}